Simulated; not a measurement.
{"formula": "AgBi3O2(PO4)2", "space_group": "P1", "property": "Bader charges", "method": {"name": "r²SCAN, with Bader's analysis of the density", "program": "our DFT code", "known_error": "In our tests on over 100 crystals, our DFT code's and VASP's mean charges of an element differed by 0.01 e in the median, and by about 0.3 e at most, in perchlorates, where our DFT code's match a calculation with all the electrons."}, "notes": ["Sites are numbered by element in the order of the structure's list, and are given only where an element's atoms differ by 0.05 e or more.", "A Bader charge is not an oxidation state: in a salt it's usually smaller, and in an alloy it also counts how the atoms share the space.", "Our own script averages the atoms' charges, and gives any maximum of the density on a bond between two like atoms of a non-metal or metalloid to those atoms.", "The values leave out spin–orbit coupling.", "The remaining notes are on the crystal's structure and ground state.", "r²SCAN puts Cu's and Ag's filled d levels too high, so such a compound's gap is typically 0.8 to 1.5 eV too narrow, and can close.", "With spin–orbit coupling a gap in r²SCAN is usually too narrow, so it needn't be nearer the real one than the gap without."], "values": {"mean_charges_e": {"Ag": 0.71, "Bi": 2.05, "P": 3.86, "O": -1.46}, "charges_of_unlike_sites_e": {"Bi1": 1.99, "Bi2": 2.09, "Bi3": 2.07, "O1": -1.52, "O2": -1.52, "O3": -1.2, "O4": -1.5, "O5": -1.53, "O6": -1.54, "O7": -1.51, "O8": -1.24, "O9": -1.51, "O10": -1.51}, "mean_basin_volumes_Å3": {"Ag": 19.6, "Bi": 18.1, "P": 2.8, "O": 14.6}}, "structure": {"cell": {"a": 5.673, "b": 6.636, "c": 6.885, "alpha": 105.64, "beta": 109.56, "gamma": 99.34}, "sites": [["Ag", "1a", 0, 0, 0], ["Bi", "1a", 0.18, 0.5857, 0.072], ["Bi", "1a", 0.4304, 0.1922, 0.7336], ["Bi", "1a", 0.7499, 0.4104, 0.327], ["P", "1a", 0.3911, 0.6506, 0.6555], ["P", "1a", 0.8098, 0.9665, 0.4295], ["O", "1a", 0.2112, 0.6411, 0.4251], ["O", "1a", 0.2132, 0.5123, 0.7303], ["O", "1a", 0.3527, 0.3189, 0.064], ["O", "1a", 0.5036, 0.8876, 0.8157], ["O", "1a", 0.5965, 0.0818, 0.4408], ["O", "1a", 0.6054, 0.5406, 0.6436], ["O", "1a", 0.6696, 0.7254, 0.2754], ["O", "1a", 0.8249, 0.3502, 0.0138], ["O", "1a", 0.9751, 0.0839, 0.3334], ["O", "1a", 0.9912, 0.9746, 0.6555]], "relaxed_in": "r²SCAN", "starting_structure": "a guess, made by putting other elements into another crystal's structure, and relaxing or resizing it with learned potentials"}, "ground_state": {"method": "r²SCAN", "program": "our DFT code", "energy_above_hull_meV_per_atom": 5, "magnetic_order": "none"}, "run_times": {"this_property": ["Our DFT code, r²SCAN single point with Bader charges (16 atoms, 180 k-points): 16 s on 16 vCPUs (AMD EPYC)."]}}